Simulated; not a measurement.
{"material": "amorphous Si₅₆Mg₄₄ oxynitride with 30% N", "family": "silicate, aluminate and oxynitride glasses", "design": {"Al": 0, "Mg": 44, "Sr": 0, "La": 0, "Y": 0, "Sc": 0, "Ta": 0, "Ti": 0, "nitrogen": 30}, "nominal_atomic_percent": {"Si": 23.76, "Mg": 18.67, "O": 40.3, "N": 17.27}, "method": "One small cell of this glass, which a learned potential quenched from the melt. r²SCAN in the DFT code relaxed the atoms without spin, in a cell whose volume the potential had set, and HSE06 was run on the result. A gap lies between a cell's highest filled and lowest empty levels at Γ, so tail and defect states count. The formation energy is from the elements' crystals and O₂ and N₂ molecules, with no correction. The quench is many orders of magnitude faster than any real melt's, and the glass has no hydrogen or pores, so a deposited film may be denser or lighter. This composition may crystallise, unmix or lose nitrogen when it is really melted.", "check_against_measurements": "None of these values has been checked against measurements.", "atoms_in_the_cell": {"Mg": 15, "N": 14, "O": 32, "Si": 19}, "shows_crystalline_order": false, "formation_energy_ev_per_atom": -2.317, "r2scan_gap_ev": 2.778, "hse06_gap_ev": 3.669, "relaxation": {"converged": true, "steps": 5, "energy_change_ev": -0.114, "largest_force_left_ev_per_angstrom": 0.05}, "structure_from_the_learned_potential": {"cubic_cell_side_angstrom": 9.866, "positions_angstrom": {"Mg": [[9.157, 8.491, 4.971], [2.329, 0.37, 6.245], [0.369, 0.203, 8.803], [6.092, 2.209, 9.227], [6.324, 4.58, 4.479], [5.445, 7.985, 9.594], [3.154, 7.364, 7.387], [1.977, 2.969, 4.136], [9.597, 1.919, 5.59], [4.404, 3.176, 1.984], [3.8, 5.041, 9.48], [4.348, 9.006, 4.55], [8.525, 9.082, 1.264], [1.072, 5.316, 7.498], [7.989, 4.561, 7.095]], "N": [[6.475, 0.597, 7.758], [9.07, 3.569, 1.191], [0.286, 6.732, 5.018], [0.606, 1.775, 3.083], [4.355, 0.768, 5.845], [1.112, 4.593, 3.521], [4.665, 5.972, 7.585], [9.414, 8.203, 9.443], [0.477, 6.042, 1.28], [2.519, 5.64, 6.006], [4.802, 3.796, 5.755], [2.591, 6.872, 3.129], [3.009, 3.845, 7.989], [7.944, 0.459, 5.182]], "O": [[5.469, 3.925, 0.242], [9.143, 1.143, 7.451], [2.415, 9.559, 3.148], [7.884, 1.363, 2.52], [9.594, 9.007, 2.911], [5.149, 1.439, 1.1], [5.72, 4.66, 2.65], [7.55, 5.757, 0.953], [6.263, 2.368, 4.352], [9.153, 4.023, 5.55], [3.739, 2.341, 3.703], [5.597, 8.245, 6.128], [4.984, 6.368, 0.633], [0.538, 3.332, 8.505], [2.893, 4.538, 1.431], [9.376, 1.368, 0.367], [6.885, 5.838, 5.973], [2.745, 8.189, 5.561], [4.235, 8.896, 8.175], [1.628, 2.438, 6.079], [0.752, 0.074, 5.12], [8.515, 8.553, 6.934], [6.634, 9.1, 0.895], [1.836, 6.675, 8.768], [8.451, 5.263, 3.323], [5.864, 9.861, 3.348], [2.005, 1.068, 8.158], [4.271, 8.746, 1.719], [6.86, 7.266, 8.281], [1.854, 8.343, 0.863], [9.101, 5.984, 7.877], [7.781, 3.23, 8.617]], "Si": [[5.962, 6.778, 6.913], [0.861, 0.16, 3.49], [3.788, 4.73, 6.713], [5.989, 5.22, 1.149], [1.853, 5.449, 2.3], [1.901, 2.638, 7.717], [0.884, 7.239, 0.113], [9.112, 2.925, 9.452], [9.274, 2.082, 1.982], [4.69, 2.295, 5.043], [8.522, 7.458, 8.182], [5.477, 0.001, 1.71], [7.881, 0.292, 6.882], [7.064, 1.024, 3.917], [8.889, 5.193, 1.719], [5.154, 9.694, 7.072], [2.772, 8.283, 2.183], [9.707, 5.179, 4.455], [2.004, 6.8, 4.882]]}}, "structure_relaxed_by_dft": {"cubic_cell_side_angstrom": 9.866, "positions_angstrom": {"Mg": [[9.156, 8.469, 4.97], [2.329, 0.371, 6.224], [0.378, 0.226, 8.832], [6.081, 2.232, 9.231], [6.342, 4.573, 4.457], [5.45, 7.967, 9.544], [3.16, 7.355, 7.393], [1.983, 2.972, 4.127], [9.61, 1.922, 5.593], [4.42, 3.189, 1.997], [3.768, 5.055, 9.504], [4.361, 8.994, 4.566], [8.495, 8.964, 1.266], [1.101, 5.292, 7.481], [7.982, 4.567, 7.091]], "N": [[6.491, 0.568, 7.789], [9.063, 3.585, 1.186], [0.286, 6.732, 5.025], [0.572, 1.78, 3.109], [4.369, 0.767, 5.852], [1.101, 4.584, 3.527], [4.67, 5.991, 7.579], [9.432, 8.193, 9.421], [0.472, 6.058, 1.303], [2.53, 5.615, 5.991], [4.852, 3.788, 5.798], [2.561, 6.873, 3.139], [2.998, 3.86, 7.995], [7.945, 0.483, 5.18]], "O": [[5.461, 3.939, 0.245], [9.168, 1.12, 7.437], [2.362, 9.57, 3.143], [7.86, 1.394, 2.506], [9.56, 9.007, 2.901], [5.164, 1.429, 1.103], [5.698, 4.696, 2.646], [7.54, 5.771, 0.963], [6.257, 2.383, 4.32], [9.136, 4.034, 5.55], [3.754, 2.359, 3.719], [5.619, 8.25, 6.12], [4.983, 6.39, 0.623], [0.525, 3.316, 8.485], [2.896, 4.559, 1.44], [9.367, 1.384, 0.364], [6.904, 5.857, 5.948], [2.749, 8.197, 5.574], [4.237, 8.903, 8.167], [1.64, 2.43, 6.076], [0.737, 0.059, 5.119], [8.528, 8.552, 6.915], [6.613, 9.067, 0.889], [1.855, 6.639, 8.785], [8.438, 5.269, 3.33], [5.89, 9.844, 3.348], [2.005, 1.061, 8.159], [4.251, 8.763, 1.77], [6.88, 7.264, 8.263], [1.868, 8.327, 0.845], [9.121, 5.981, 7.858], [7.771, 3.232, 8.617]], "Si": [[5.972, 6.769, 6.901], [0.813, 0.166, 3.496], [3.81, 4.73, 6.718], [5.972, 5.235, 1.146], [1.848, 5.436, 2.318], [1.914, 2.633, 7.714], [0.891, 7.214, 0.111], [9.112, 2.936, 9.445], [9.269, 2.094, 1.977], [4.708, 2.305, 5.057], [8.535, 7.451, 8.153], [5.474, 9.854, 1.72], [7.886, 0.294, 6.884], [7.068, 1.043, 3.911], [8.885, 5.206, 1.725], [5.168, 9.689, 7.072], [2.742, 8.289, 2.203], [9.705, 5.185, 4.459], [2.007, 6.796, 4.896]]}}, "run_times": ["a learned potential's quench at 7 K/ps in LAMMPS, 4 melts to a run, 4 runs (396 to 403 atoms): 3,440 to 5,060 s each on 4 vCPUs (AMD EPYC, Intel Xeon).", "a learned potential's quench of 6 small cells in LAMMPS (80 atoms): 235 s on 4 vCPUs (AMD EPYC).", "r²SCAN relaxation, 6 runs (80 to 83 atoms): 13 to 58 s each on 16 vCPUs (AMD EPYC, Intel Xeon).", "r²SCAN single point, 6 runs (80 to 83 atoms): 5 to 10 s each on 16 vCPUs (AMD EPYC, Intel Xeon).", "HSE06 single point, 6 runs (80 to 83 atoms): 14 to 28 s each on 16 vCPUs (AMD EPYC, Intel Xeon)."]}